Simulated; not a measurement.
{"series": "Selective deposition: Mo(CO)₆ [hexacarbonylmolybdenum] on a layer of each inhibitor on amorphous SiO₂ with 4.1 OH per nm²", "what_changes": "the inhibitor", "about": "These values are gathered from the members' own records, and the series may have further members that aren't given here. A pair of members is compared in the methods that have both. The methods disagree on it if two put it in opposite orders, each by more than any stated margin, and it's otherwise too close to tell if one is within that margin. Signs are counted likewise. A percentage is null where the mean size is within the margin. Agreement between methods doesn't show that they're right.", "quantities": [{"quantity": "the whole precursor's adsorption energy on the full layer, in eV", "methods_and_checks": ["Plane-wave PAW DFT on slabs in the DFT code. Learned potentials proposed the structures, r²SCAN+rVV10 converged them, and any other method is a single point on those. Energies have no zero-point terms. Each member has the fastest of its searched reactions, by transition-state theory at 250 °C and 10 Pa, so the sort can change along the series. A product can fall back until its by-product leaves, or until a further step uses it up, which is assumed to take a second. An H atom that splits off an arriving molecule on a metal is assumed not to return. The layer is one packing in a small periodic cell, on an ideal slab, and a missing molecule repeats in every cell. A real layer has a range of gaps, and boundaries and dirt, and can spread aside to make room. A co-reactant can also change it, as by hydrolysing a silane's remaining ligands. So these numbers don't say whether a real film grows. No barrier in a layer has been checked against a measurement. Forty cases on layers were searched again, from another seed and with twice the effort. In r²SCAN+rVV10, 76 bound states moved by 0.06 eV on average (5% of the binding), and three were lower by 0.2 to 0.9 eV. 126 reactions' tops moved by 0.15 eV (13% of their mean distance from the gas's level): 12 were lower by 0.2 to 1.3 eV, and 14 higher by 0.2 to 1.0. So the fastest rate at 250 °C moved over a hundredfold on 17 of 75 faces. Both searches share their potentials and their rules for sites, and can miss the same path. These are calculated steps on ideal slabs, and no forecast of whether or where a film grows, even where the methods agree. A rule that we built on such steps called 22 of 50 published cases of selective deposition rightly (44%), where always saying “no selectivity” gets 25."], "members": [{"member": "AcOH [acetic acid]", "r²SCAN+rVV10": -0.7, "rev-vdW-DF2": -0.55, "optB88-vdW": -0.85, "HSE06-D3(BJ)": -0.73, "ωB97M-V": -0.75}, {"member": "BuPO₃H₂ [butylphosphonic acid]", "r²SCAN+rVV10": -0.82, "rev-vdW-DF2": -0.65, "optB88-vdW": -1.02, "HSE06-D3(BJ)": -0.82, "ωB97M-V": -0.89}, {"member": "CF₃COOH [trifluoroacetic acid]", "r²SCAN+rVV10": -0.62, "rev-vdW-DF2": -0.44, "optB88-vdW": -0.74, "HSE06-D3(BJ)": -0.51, "ωB97M-V": -0.62}, {"member": "HCOOH [formic acid]", "r²SCAN+rVV10": -0.55, "rev-vdW-DF2": -0.43, "optB88-vdW": -0.69, "HSE06-D3(BJ)": -0.6, "ωB97M-V": -0.58}, {"member": "Hthd [2,2,6,6-tetramethyl-3,5-heptanedione (enol)]", "r²SCAN+rVV10": -0.54, "rev-vdW-DF2": -0.44, "optB88-vdW": -0.76, "HSE06-D3(BJ)": -0.59, "ωB97M-V": -0.65}, {"member": "IMe [1,3-dimethylimidazol-2-ylidene]", "r²SCAN+rVV10": -0.66, "rev-vdW-DF2": -0.52, "optB88-vdW": -0.74, "HSE06-D3(BJ)": -0.66, "ωB97M-V": -0.64}, {"member": "MeSO₃H [methanesulfonic acid]", "r²SCAN+rVV10": -0.63, "rev-vdW-DF2": -0.49, "optB88-vdW": -0.78, "HSE06-D3(BJ)": -0.67, "ωB97M-V": -0.68}, {"member": "OctPO₃H₂ [octylphosphonic acid]", "r²SCAN+rVV10": -0.51, "rev-vdW-DF2": -0.42, "optB88-vdW": -0.69, "HSE06-D3(BJ)": -0.52, "ωB97M-V": -0.56}, {"member": "Si(nBu)(OH)₃ [butyltrihydroxysilane]", "r²SCAN+rVV10": -0.67, "rev-vdW-DF2": -0.58, "optB88-vdW": -0.91, "ωB97M-V": -0.72}, {"member": "Si(nPr)(OMe)₃ [trimethoxy(propyl)silane]", "r²SCAN+rVV10": -0.47, "rev-vdW-DF2": -0.45, "optB88-vdW": -0.65, "HSE06-D3(BJ)": -0.52, "ωB97M-V": -0.48}, {"member": "SiMe₂(NMe₂)₂ [bis(dimethylamino)dimethylsilane]", "r²SCAN+rVV10": -0.55, "rev-vdW-DF2": -0.45, "optB88-vdW": -0.76, "HSE06-D3(BJ)": -0.6, "ωB97M-V": -0.61}, {"member": "SiMe₂(nBu)(NMe₂) [butyl(dimethylamino)dimethylsilane]", "r²SCAN+rVV10": -0.46, "rev-vdW-DF2": -0.39, "optB88-vdW": -0.61, "HSE06-D3(BJ)": -0.52, "ωB97M-V": -0.49}, {"member": "SiMe₂(nOct)(NMe₂) [(dimethylamino)dimethyl(octyl)silane]", "r²SCAN+rVV10": -0.76, "rev-vdW-DF2": -0.66, "optB88-vdW": -0.98, "HSE06-D3(BJ)": -0.79, "ωB97M-V": -0.84}, {"member": "SiMe₃(NMe₂) [(dimethylamino)trimethylsilane]", "r²SCAN+rVV10": -0.55, "rev-vdW-DF2": -0.46, "optB88-vdW": -0.73, "HSE06-D3(BJ)": -0.62, "ωB97M-V": -0.6}, {"member": "SiPh(OMe)₃ [trimethoxy(phenyl)silane]", "r²SCAN+rVV10": -0.63, "rev-vdW-DF2": -0.53, "optB88-vdW": -0.81, "HSE06-D3(BJ)": -0.69, "ωB97M-V": -0.66}, {"member": "benzotriazole", "r²SCAN+rVV10": -0.69, "rev-vdW-DF2": -0.58, "optB88-vdW": -0.93, "HSE06-D3(BJ)": -0.78, "ωB97M-V": -0.78}, {"member": "nPrCOOH [butanoic acid]", "r²SCAN+rVV10": -0.54, "rev-vdW-DF2": -0.46, "optB88-vdW": -0.74, "HSE06-D3(BJ)": -0.59, "ωB97M-V": -0.59}, {"member": "tBuCOOH [pivalic acid]", "r²SCAN+rVV10": -0.55, "rev-vdW-DF2": -0.48, "optB88-vdW": -0.74, "HSE06-D3(BJ)": -0.57, "ωB97M-V": -0.6}]}, {"quantity": "the energy of the fastest reaction's top on the full layer, from the reactants, in eV", "methods_and_checks": ["Plane-wave PAW DFT on slabs in the DFT code. Learned potentials proposed the structures, r²SCAN+rVV10 converged them, and any other method is a single point on those. Energies have no zero-point terms. Each member has the fastest of its searched reactions, by transition-state theory at 250 °C and 10 Pa, so the sort can change along the series. A product can fall back until its by-product leaves, or until a further step uses it up, which is assumed to take a second. An H atom that splits off an arriving molecule on a metal is assumed not to return. The layer is one packing in a small periodic cell, on an ideal slab, and a missing molecule repeats in every cell. A real layer has a range of gaps, and boundaries and dirt, and can spread aside to make room. A co-reactant can also change it, as by hydrolysing a silane's remaining ligands. So these numbers don't say whether a real film grows. No barrier in a layer has been checked against a measurement. Forty cases on layers were searched again, from another seed and with twice the effort. In r²SCAN+rVV10, 76 bound states moved by 0.06 eV on average (5% of the binding), and three were lower by 0.2 to 0.9 eV. 126 reactions' tops moved by 0.15 eV (13% of their mean distance from the gas's level): 12 were lower by 0.2 to 1.3 eV, and 14 higher by 0.2 to 1.0. So the fastest rate at 250 °C moved over a hundredfold on 17 of 75 faces. Both searches share their potentials and their rules for sites, and can miss the same path. These are calculated steps on ideal slabs, and no forecast of whether or where a film grows, even where the methods agree. A rule that we built on such steps called 22 of 50 published cases of selective deposition rightly (44%), where always saying “no selectivity” gets 25."], "members": [{"member": "AcOH [acetic acid]", "note": "[C₂H₃O₂]* + Mo(CO)₆ → [C₂H₃O₂]Mo(CO)₅* + CO, where the inhibitor's group is in square brackets. Its top is a constrained structure, and no saddle.", "r²SCAN+rVV10": 0.69, "rev-vdW-DF2": 0.84, "optB88-vdW": 0.56, "HSE06-D3(BJ)": 0.77, "ωB97M-V": 0.68}, {"member": "BuPO₃H₂ [butylphosphonic acid]", "note": "[C₄H₁₀O₃P]* + Mo(CO)₆ → [C₄H₁₀O₃P]Mo(CO)₅* + CO, where the inhibitor's group is in square brackets.", "r²SCAN+rVV10": 0.65, "rev-vdW-DF2": 0.84, "optB88-vdW": 0.42, "HSE06-D3(BJ)": 0.7, "ωB97M-V": 0.48}, {"member": "CF₃COOH [trifluoroacetic acid]", "note": "[C₂F₃O₂]* + Mo(CO)₆ → [C₂F₃O₂]Mo(CO)₅* + CO, where the inhibitor's group is in square brackets.", "r²SCAN+rVV10": 0.8, "rev-vdW-DF2": 1.01, "optB88-vdW": 0.63, "HSE06-D3(BJ)": 0.96, "ωB97M-V": 0.75}, {"member": "HCOOH [formic acid]", "note": "[CHO₂]* + Mo(CO)₆ → [CHO₂]Mo(CO)₅* + CO, where the inhibitor's group is in square brackets. Its top is a constrained structure, and no saddle.", "r²SCAN+rVV10": 0.81, "rev-vdW-DF2": 0.94, "optB88-vdW": 0.66, "HSE06-D3(BJ)": 0.84, "ωB97M-V": 0.77}, {"member": "Hthd [2,2,6,6-tetramethyl-3,5-heptanedione (enol)]", "note": "Mo(CO)₆ → Mo(CO)₅* + CO.", "r²SCAN+rVV10": 1.19, "rev-vdW-DF2": 1.48, "optB88-vdW": 1.04, "HSE06-D3(BJ)": 1.26, "ωB97M-V": 0.96}, {"member": "IMe [1,3-dimethylimidazol-2-ylidene]", "note": "Mo(CO)₆ → Mo(CO)₅* + CO.", "r²SCAN+rVV10": 0.47, "rev-vdW-DF2": 0.58, "optB88-vdW": 0.31, "HSE06-D3(BJ)": 0.51, "ωB97M-V": 0.54}, {"member": "MeSO₃H [methanesulfonic acid]", "note": "[CH₃O₃S]* + Mo(CO)₆ → [CH₃O₃S]Mo(CO)₅* + CO, where the inhibitor's group is in square brackets.", "r²SCAN+rVV10": 0.9, "rev-vdW-DF2": 1.06, "optB88-vdW": 0.72, "HSE06-D3(BJ)": 0.87, "ωB97M-V": 0.77}, {"member": "OctPO₃H₂ [octylphosphonic acid]", "note": "[C₈H₁₈O₃P]* + Mo(CO)₆ → [C₈H₁₈O₃P]Mo(CO)₅* + CO, where the inhibitor's group is in square brackets. Somewhere on its path other bonds changed too, or an inhibitor was pushed up.", "r²SCAN+rVV10": 2.7, "rev-vdW-DF2": 3.02, "optB88-vdW": 2.61, "HSE06-D3(BJ)": 2.88, "ωB97M-V": 2.54}, {"member": "Si(nBu)(OH)₃ [butyltrihydroxysilane]", "note": "[C₄H₁₁O₂Si]* + Mo(CO)₆ → [C₄H₁₁O₂Si]Mo(CO)₅* + CO, where the inhibitor's group is in square brackets.", "r²SCAN+rVV10": 0.7, "rev-vdW-DF2": 0.83, "optB88-vdW": 0.44, "HSE06-D3(BJ)": 0.77, "ωB97M-V": 0.65}, {"member": "Si(nPr)(OMe)₃ [trimethoxy(propyl)silane]", "note": "[C₅H₁₃O₂Si]* + Mo(CO)₆ → [C₅H₁₃O₂Si]Mo(CO)₅* + CO, where the inhibitor's group is in square brackets.", "r²SCAN+rVV10": 1.09, "rev-vdW-DF2": 1.27, "optB88-vdW": 0.95, "HSE06-D3(BJ)": 1.17, "ωB97M-V": 0.95}, {"member": "SiMe₂(NMe₂)₂ [bis(dimethylamino)dimethylsilane]", "note": "Mo(CO)₆ → Mo(CO)₅* + CO.", "r²SCAN+rVV10": 0.97, "rev-vdW-DF2": 1.15, "optB88-vdW": 0.79, "HSE06-D3(BJ)": 1.01, "ωB97M-V": 0.79}, {"member": "SiMe₂(nBu)(NMe₂) [butyl(dimethylamino)dimethylsilane]", "note": "Mo(CO)₆ → Mo(CO)₅* + CO.", "r²SCAN+rVV10": 1.22, "rev-vdW-DF2": 1.39, "optB88-vdW": 1.02, "HSE06-D3(BJ)": 1.18, "ωB97M-V": 1.0}, {"member": "SiMe₂(nOct)(NMe₂) [(dimethylamino)dimethyl(octyl)silane]", "note": "Mo(CO)₆ → Mo(CO)₅* + CO.", "r²SCAN+rVV10": 2.09, "rev-vdW-DF2": 2.57, "optB88-vdW": 1.95, "HSE06-D3(BJ)": 2.24, "ωB97M-V": 1.77}, {"member": "SiMe₃(NMe₂) [(dimethylamino)trimethylsilane]", "note": "Mo(CO)₆ → Mo(CO)₅* + CO.", "r²SCAN+rVV10": 1.58, "rev-vdW-DF2": 1.81, "optB88-vdW": 1.37, "HSE06-D3(BJ)": 1.59, "ωB97M-V": 1.33}, {"member": "SiPh(OMe)₃ [trimethoxy(phenyl)silane]", "note": "[C₈H₁₁O₂Si]* + Mo(CO)₆ → [C₈H₁₁O₂Si]Mo(CO)₅* + CO, where the inhibitor's group is in square brackets.", "r²SCAN+rVV10": 0.63, "rev-vdW-DF2": 0.76, "optB88-vdW": 0.41, "HSE06-D3(BJ)": 0.64, "ωB97M-V": 0.52}, {"member": "benzotriazole", "note": "Mo(CO)₆ → Mo(CO)₅* + CO.", "r²SCAN+rVV10": 0.66, "rev-vdW-DF2": 0.86, "optB88-vdW": 0.5, "HSE06-D3(BJ)": 0.68, "ωB97M-V": 0.56}, {"member": "nPrCOOH [butanoic acid]", "note": "[C₄H₇O₂]* + Mo(CO)₆ → [C₄H₇O₂]Mo(CO)₅* + CO, where the inhibitor's group is in square brackets.", "r²SCAN+rVV10": 0.43, "rev-vdW-DF2": 0.56, "optB88-vdW": 0.13, "HSE06-D3(BJ)": 0.46, "ωB97M-V": 0.33}, {"member": "tBuCOOH [pivalic acid]", "note": "[C₅H₉O₂]* + Mo(CO)₆ → [C₅H₉O₂]Mo(CO)₅* + CO, where the inhibitor's group is in square brackets.", "r²SCAN+rVV10": 0.92, "rev-vdW-DF2": 1.0, "optB88-vdW": 0.61, "HSE06-D3(BJ)": 0.9, "ωB97M-V": 0.81}]}, {"quantity": "the whole precursor's adsorption energy on the layer with one molecule missing, in eV", "methods_and_checks": ["Plane-wave PAW DFT on slabs in the DFT code. Learned potentials proposed the structures, r²SCAN+rVV10 converged them, and any other method is a single point on those. Energies have no zero-point terms. Each member has the fastest of its searched reactions, by transition-state theory at 250 °C and 10 Pa, so the sort can change along the series. A product can fall back until its by-product leaves, or until a further step uses it up, which is assumed to take a second. An H atom that splits off an arriving molecule on a metal is assumed not to return. The layer is one packing in a small periodic cell, on an ideal slab, and a missing molecule repeats in every cell. A real layer has a range of gaps, and boundaries and dirt, and can spread aside to make room. A co-reactant can also change it, as by hydrolysing a silane's remaining ligands. So these numbers don't say whether a real film grows. No barrier in a layer has been checked against a measurement. Forty cases on layers were searched again, from another seed and with twice the effort. In r²SCAN+rVV10, 76 bound states moved by 0.06 eV on average (5% of the binding), and three were lower by 0.2 to 0.9 eV. 126 reactions' tops moved by 0.15 eV (13% of their mean distance from the gas's level): 12 were lower by 0.2 to 1.3 eV, and 14 higher by 0.2 to 1.0. So the fastest rate at 250 °C moved over a hundredfold on 17 of 75 faces. Both searches share their potentials and their rules for sites, and can miss the same path. These are calculated steps on ideal slabs, and no forecast of whether or where a film grows, even where the methods agree. A rule that we built on such steps called 22 of 50 published cases of selective deposition rightly (44%), where always saying “no selectivity” gets 25."], "members": [{"member": "AcOH [acetic acid]", "r²SCAN+rVV10": -0.65, "rev-vdW-DF2": -0.51, "optB88-vdW": -0.78, "HSE06-D3(BJ)": -0.65, "ωB97M-V": -0.68}, {"member": "BuPO₃H₂ [butylphosphonic acid]", "r²SCAN+rVV10": -0.86, "rev-vdW-DF2": -0.77, "optB88-vdW": -1.26, "HSE06-D3(BJ)": -0.9, "ωB97M-V": -0.99}, {"member": "CF₃COOH [trifluoroacetic acid]", "r²SCAN+rVV10": -0.68, "rev-vdW-DF2": -0.5, "optB88-vdW": -0.81, "HSE06-D3(BJ)": -0.62, "ωB97M-V": -0.69}, {"member": "HCOOH [formic acid]", "r²SCAN+rVV10": -0.88, "rev-vdW-DF2": -0.59, "optB88-vdW": -1.04, "HSE06-D3(BJ)": -0.79, "ωB97M-V": -0.96}, {"member": "Hthd [2,2,6,6-tetramethyl-3,5-heptanedione (enol)]", "r²SCAN+rVV10": -0.84, "rev-vdW-DF2": -0.7, "optB88-vdW": -1.05, "HSE06-D3(BJ)": -0.92, "ωB97M-V": -0.89}, {"member": "MeSO₃H [methanesulfonic acid]", "r²SCAN+rVV10": -0.88, "rev-vdW-DF2": -0.79, "optB88-vdW": -1.11, "HSE06-D3(BJ)": -0.96, "ωB97M-V": -0.91}, {"member": "OctPO₃H₂ [octylphosphonic acid]", "r²SCAN+rVV10": -0.48, "rev-vdW-DF2": -0.43, "optB88-vdW": -0.7, "HSE06-D3(BJ)": -0.51, "ωB97M-V": -0.54}, {"member": "Si(nBu)(OH)₃ [butyltrihydroxysilane]", "r²SCAN+rVV10": -0.79, "rev-vdW-DF2": -0.66, "optB88-vdW": -1.04, "HSE06-D3(BJ)": -0.84, "ωB97M-V": -0.87}, {"member": "Si(nPr)(OMe)₃ [trimethoxy(propyl)silane]", "r²SCAN+rVV10": -0.74, "rev-vdW-DF2": -0.56, "optB88-vdW": -0.93, "HSE06-D3(BJ)": -0.75, "ωB97M-V": -0.76}, {"member": "SiMe₂(NMe₂)₂ [bis(dimethylamino)dimethylsilane]", "r²SCAN+rVV10": -0.59, "rev-vdW-DF2": -0.5, "optB88-vdW": -0.81, "HSE06-D3(BJ)": -0.69, "ωB97M-V": -0.65}, {"member": "SiMe₂(nBu)(NMe₂) [butyl(dimethylamino)dimethylsilane]", "r²SCAN+rVV10": -0.59, "rev-vdW-DF2": -0.47, "optB88-vdW": -0.76, "HSE06-D3(BJ)": -0.64, "ωB97M-V": -0.6}, {"member": "SiMe₂(nOct)(NMe₂) [(dimethylamino)dimethyl(octyl)silane]", "note": "The full layer's own pose binds less well without the missing molecule.", "r²SCAN+rVV10": -0.52, "rev-vdW-DF2": -0.47, "optB88-vdW": -0.75, "HSE06-D3(BJ)": -0.55, "ωB97M-V": -0.58}, {"member": "SiMe₃(NMe₂) [(dimethylamino)trimethylsilane]", "r²SCAN+rVV10": -0.6, "rev-vdW-DF2": -0.5, "optB88-vdW": -0.8, "HSE06-D3(BJ)": -0.69, "ωB97M-V": -0.66}, {"member": "SiPh(OMe)₃ [trimethoxy(phenyl)silane]", "r²SCAN+rVV10": -0.74, "rev-vdW-DF2": -0.66, "optB88-vdW": -0.96, "HSE06-D3(BJ)": -0.89, "ωB97M-V": -0.76}, {"member": "benzotriazole", "r²SCAN+rVV10": -0.58, "rev-vdW-DF2": -0.5, "optB88-vdW": -0.77, "HSE06-D3(BJ)": -0.66, "ωB97M-V": -0.63}, {"member": "nPrCOOH [butanoic acid]", "rev-vdW-DF2": -0.62, "optB88-vdW": -0.89, "HSE06-D3(BJ)": -0.76, "ωB97M-V": -0.73}, {"member": "tBuCOOH [pivalic acid]", "r²SCAN+rVV10": -0.66, "rev-vdW-DF2": -0.58, "optB88-vdW": -0.92, "HSE06-D3(BJ)": -0.74, "ωB97M-V": -0.72}]}, {"quantity": "the energy of the fastest reaction's top on the layer with one molecule missing, from the reactants, in eV", "methods_and_checks": ["Plane-wave PAW DFT on slabs in the DFT code. Learned potentials proposed the structures, r²SCAN+rVV10 converged them, and any other method is a single point on those. Energies have no zero-point terms. Each member has the fastest of its searched reactions, by transition-state theory at 250 °C and 10 Pa, so the sort can change along the series. A product can fall back until its by-product leaves, or until a further step uses it up, which is assumed to take a second. An H atom that splits off an arriving molecule on a metal is assumed not to return. The layer is one packing in a small periodic cell, on an ideal slab, and a missing molecule repeats in every cell. A real layer has a range of gaps, and boundaries and dirt, and can spread aside to make room. A co-reactant can also change it, as by hydrolysing a silane's remaining ligands. So these numbers don't say whether a real film grows. No barrier in a layer has been checked against a measurement. Forty cases on layers were searched again, from another seed and with twice the effort. In r²SCAN+rVV10, 76 bound states moved by 0.06 eV on average (5% of the binding), and three were lower by 0.2 to 0.9 eV. 126 reactions' tops moved by 0.15 eV (13% of their mean distance from the gas's level): 12 were lower by 0.2 to 1.3 eV, and 14 higher by 0.2 to 1.0. So the fastest rate at 250 °C moved over a hundredfold on 17 of 75 faces. Both searches share their potentials and their rules for sites, and can miss the same path. These are calculated steps on ideal slabs, and no forecast of whether or where a film grows, even where the methods agree. A rule that we built on such steps called 22 of 50 published cases of selective deposition rightly (44%), where always saying “no selectivity” gets 25."], "members": [{"member": "AcOH [acetic acid]", "note": "Mo(CO)₆ → Mo(CO)₅* + CO.", "r²SCAN+rVV10": 0.75, "rev-vdW-DF2": 0.91, "optB88-vdW": 0.51, "ωB97M-V": 0.57}, {"member": "BuPO₃H₂ [butylphosphonic acid]", "note": "[C₄H₁₀O₃P]* + Mo(CO)₆ → [C₄H₁₀O₃P]Mo(CO)₅* + CO, where the inhibitor's group is in square brackets.", "r²SCAN+rVV10": 0.4, "rev-vdW-DF2": 0.53, "optB88-vdW": 0.09, "HSE06-D3(BJ)": 0.39, "ωB97M-V": 0.41}, {"member": "CF₃COOH [trifluoroacetic acid]", "note": "Mo(CO)₆ → Mo(CO)₅* + CO.", "r²SCAN+rVV10": 0.76, "rev-vdW-DF2": 0.98, "optB88-vdW": 0.54, "HSE06-D3(BJ)": 0.85, "ωB97M-V": 0.64}, {"member": "HCOOH [formic acid]", "note": "[CHO₂]* + Mo(CO)₆ → [CHO₂]Mo(CO)₅* + CO, where the inhibitor's group is in square brackets. Its top is a constrained structure, and no saddle.", "r²SCAN+rVV10": 0.66, "rev-vdW-DF2": 0.84, "optB88-vdW": 0.47, "HSE06-D3(BJ)": 0.69, "ωB97M-V": 0.63}, {"member": "Hthd [2,2,6,6-tetramethyl-3,5-heptanedione (enol)]", "note": "Mo(CO)₆ → Mo(CO)₅* + CO. Its top is a constrained structure, and no saddle.", "r²SCAN+rVV10": 0.59, "rev-vdW-DF2": 0.73, "optB88-vdW": 0.39, "HSE06-D3(BJ)": 0.6, "ωB97M-V": 0.62}, {"member": "MeSO₃H [methanesulfonic acid]", "note": "Mo(CO)₆ → Mo(CO)₅* + CO.", "r²SCAN+rVV10": 0.62, "rev-vdW-DF2": 0.73, "optB88-vdW": 0.31, "HSE06-D3(BJ)": 0.49, "ωB97M-V": 0.41}, {"member": "OctPO₃H₂ [octylphosphonic acid]", "note": "[C₈H₁₈O₃P]* + Mo(CO)₆ → [C₈H₁₈O₃P]Mo(CO)₅* + CO, where the inhibitor's group is in square brackets. Somewhere on its path other bonds changed too, or an inhibitor was pushed up.", "r²SCAN+rVV10": 1.38, "rev-vdW-DF2": 1.59, "optB88-vdW": 1.31, "HSE06-D3(BJ)": 1.56, "ωB97M-V": 1.43}, {"member": "Si(nBu)(OH)₃ [butyltrihydroxysilane]", "note": "[C₄H₁₁O₂Si]* + Mo(CO)₆ → [C₄H₁₁O₂Si]Mo(CO)₅* + CO, where the inhibitor's group is in square brackets.", "r²SCAN+rVV10": 0.55, "rev-vdW-DF2": 0.72, "optB88-vdW": 0.34, "HSE06-D3(BJ)": 0.58, "ωB97M-V": 0.48}, {"member": "Si(nPr)(OMe)₃ [trimethoxy(propyl)silane]", "note": "Mo(CO)₆ → Mo(CO)₅* + CO.", "r²SCAN+rVV10": 0.44, "rev-vdW-DF2": 0.68, "optB88-vdW": 0.24, "HSE06-D3(BJ)": 0.53, "ωB97M-V": 0.39}, {"member": "SiMe₂(NMe₂)₂ [bis(dimethylamino)dimethylsilane]", "note": "Mo(CO)₆ → Mo(CO)₅* + CO.", "r²SCAN+rVV10": 0.83, "rev-vdW-DF2": 1.0, "optB88-vdW": 0.59, "HSE06-D3(BJ)": 0.77, "ωB97M-V": 0.65}, {"member": "SiMe₂(nBu)(NMe₂) [butyl(dimethylamino)dimethylsilane]", "note": "Mo(CO)₆ → Mo(CO)₅* + CO.", "r²SCAN+rVV10": 0.77, "rev-vdW-DF2": 0.93, "optB88-vdW": 0.55, "HSE06-D3(BJ)": 0.73, "ωB97M-V": 0.69}, {"member": "SiMe₂(nOct)(NMe₂) [(dimethylamino)dimethyl(octyl)silane]", "note": "Mo(CO)₆ → Mo(CO)₅* + CO.", "r²SCAN+rVV10": 0.98, "rev-vdW-DF2": 1.13, "optB88-vdW": 0.79, "HSE06-D3(BJ)": 0.96, "ωB97M-V": 0.91}, {"member": "SiMe₃(NMe₂) [(dimethylamino)trimethylsilane]", "note": "Mo(CO)₆ → Mo(CO)₅* + CO.", "r²SCAN+rVV10": 0.8, "rev-vdW-DF2": 0.95, "optB88-vdW": 0.56, "HSE06-D3(BJ)": 0.74, "ωB97M-V": 0.64}, {"member": "SiPh(OMe)₃ [trimethoxy(phenyl)silane]", "note": "Mo(CO)₆ → Mo(CO)₅* + CO.", "r²SCAN+rVV10": 0.53, "rev-vdW-DF2": 0.66, "optB88-vdW": 0.28, "HSE06-D3(BJ)": 0.44, "ωB97M-V": 0.49}, {"member": "benzotriazole", "note": "Mo(CO)₆ → Mo(CO)₅* + CO.", "r²SCAN+rVV10": 0.72, "rev-vdW-DF2": 0.83, "optB88-vdW": 0.52, "HSE06-D3(BJ)": 0.7, "ωB97M-V": 0.64}, {"member": "nPrCOOH [butanoic acid]", "note": "[C₄H₇O₂]* + Mo(CO)₆ → [C₄H₇O₂]Mo(CO)₅* + CO, where the inhibitor's group is in square brackets.", "r²SCAN+rVV10": 0.56, "rev-vdW-DF2": 0.66, "optB88-vdW": 0.33, "HSE06-D3(BJ)": 0.56, "ωB97M-V": 0.5}, {"member": "tBuCOOH [pivalic acid]", "note": "[C₅H₉O₂]* + Mo(CO)₆ → [C₅H₉O₂]Mo(CO)₅* + CO, where the inhibitor's group is in square brackets.", "r²SCAN+rVV10": 0.66, "rev-vdW-DF2": 0.77, "optB88-vdW": 0.43, "HSE06-D3(BJ)": 0.62, "ωB97M-V": 0.58}]}]}